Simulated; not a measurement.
{"subject": "Diffusion of H along the Σ7 (321)[-111] symmetric tilt boundary of Rh (fcc)", "series": ["Solutes and the host's own atoms diffusing along the Σ7 (321)[-111] symmetric tilt boundary of Rh (fcc), in which the moving element changes", "Diffusion of H along grain boundaries of Rh (fcc), in which the boundary changes", "Diffusion of H along the Σ7 (321)[-111] symmetric tilt boundary of metals, in which the host changes"], "method": "Plane-wave PAW r²SCAN, at a cutoff of 510 eV, with no spin–orbit coupling, zero-point energy, tunnelling or entropy. The periodic cell has 144 sites and one defect, 8.5 Å from its images. Its size is fixed, as are the atoms at its second boundary, 12.4 Å away. The perfect crystal's cell has 108 sites, and meshes that are about as dense. A learned potential proposed the defect's forms and the hops between them, some of several atoms at once, within about 4.5 Å of the boundary. An optimiser of ours then relaxed on r²SCAN's forces the forms that might be lowest, and the forms and saddles of the lowest routes, aiming at 0.03 eV/Å, on 5 k-points and with a Gaussian smearing of 0.25 eV. Those runs had no spin. Hops in which atoms pass from site to site in a ring round the cell were left out. Each relaxed hop was traced from end to end, in steps that move no atom by more than about 0.7 Å, so a short one may have no points but its ends and its top. No frequencies were calculated. Each energy is a single point on 29 k-points, with a search for lower electronic states, extrapolated from a smearing of 0.15 eV. There the program solves a few k-points and interpolates to the rest, and the search's trials take a coarser mesh. The other methods are such single points on r²SCAN's deciding structures, on 29 k-points, scaled to their own volume of Rh: PBEsol (480 eV, lengths × 0.9943) and RPBE (480 eV, lengths × 1.0142). Lengths, charges and moments are r²SCAN's. A route is a chain of hops that carries H on without end, at least partly along the named direction, and its migration barrier is its highest point over that defect's lowest form. Each activation energy counts from the lowest state in its own cell, so where the boundary binds the mover it can have a higher one than the crystal and still carry more. An activation energy adds the cost of forming that defect from the lowest state of H in the same cell, with the host's atoms taken from or given to the perfect crystal. H was made to travel only as an interstitial.", "known_errors": "In random cases without a gap, a second search, twice as hard and on another potential, changed the easiest direction's value by 0.03 eV on average (2% of the mean value), and by over 0.1 eV in 4 of 32, and the other direction's by 0.02 eV on average (1% of the mean value), and by over 0.1 eV in 3 of 32. In tests, mostly of metals' grain boundaries, a new search in a cell of about twice the area changed the easiest direction's value by 0.15 eV on average (8% of the mean value), and by over 0.1 eV in 7 of 12, and the other direction's by 0.13 eV on average (6% of the mean value), and by over 0.1 eV in 3 of 11. One ordered boundary or interface at 0 K isn't a real one, which is more disordered and has many routes.", "lab_check": "This sort missed its lab check, of activation energies in metals. Differences between guests in one metal were off by 0.41 eV, or 148% of their measured size. Differences between metals' self-diffusion were off by 0.50 eV, or 54% of their measured size. Most guests' measurements are of the triple product, which includes segregation, and were compared with the route's top over the guest in the perfect crystal. The median of three of our higher-energy boundaries stood for a polycrystal. Each was taken in its easiest direction, though a real polycrystal needs the harder ones too.", "clean_boundary": {"method": "r²SCAN", "crystal": "fcc", "sigma": 7, "disorientation_deg": 38.21, "energy_J_m2": 1.349, "excess_volume_A": 0.25, "work_of_separation_J_m2": 4.01, "roomiest_hole_radius_A": 2.13, "roomiest_hole_radius_in_the_bulk_A": 1.9, "repeat_in_coincidence_cells": 1, "found_by": "A search of 1,778 trials on interatomic potentials, ranked by the learned PET-MAD, varied the grains' slide, the boundary's number of atoms and its repeat, at the crystal's composition. r²SCAN relaxed the lowest candidates, and this is the lowest of those that ended soundly, or the simplest that ties with it."}, "in_the_perfect_crystal": [{"defect": "H on a site", "searched": {"PET-MAD": {"starts": 5, "forms": 1}, "r²SCAN": {"forms": 1}}, "forms": [{"form": "A", "H": {"neighbours_A": {"Rh": [1.81, 1.81, 1.81]}, "next_atom_beyond_those_A": 2.94, "Voronoi_volume_A3": 12.0, "from_the_nearest_Rh_site_A": 1.25, "Bader_charge_e": -0.11}, "over_the_lowest_form_eV": {"r²SCAN": 0.0}}], "lowest_form_over_the_lowest_state_of_H_here_eV": {"r²SCAN": 1.33, "PBEsol": 1.6, "RPBE": 1.29}}, {"defect": "H as an interstitial", "searched": {"PET-MAD": {"starts": 23, "forms": 2, "paths": 8}, "r²SCAN": {"forms": 2, "paths": 1}}, "forms": [{"form": "A", "H": {"neighbours_A": {"Rh": [1.94, 1.94, 1.94, 1.94, 1.94, 1.94]}, "next_atom_beyond_those_A": 3.3, "Voronoi_volume_A3": 7.3, "Bader_charge_e": -0.1}, "over_the_lowest_form_eV": {"r²SCAN": 0.0}}, {"form": "B", "H": {"neighbours_A": {"Rh": [1.74, 1.74, 1.74, 1.74]}, "next_atom_beyond_those_A": 3.16, "Voronoi_volume_A3": 8.3, "Bader_charge_e": -0.18}, "over_the_lowest_form_eV": {"r²SCAN": 0.24}}], "lowest_form_over_the_lowest_state_of_H_here_eV": {"r²SCAN": 0.0, "PBEsol": 0.0, "RPBE": 0.0}, "main_hops": [{"hop": 1, "between_forms": ["A", "B"], "atoms_that_move_A": [["H", 1.64]], "H_at_the_top": {"neighbours_A": {"Rh": [1.67, 1.67, 1.68]}, "next_atom_beyond_those_A": 2.21, "Voronoi_volume_A3": 8.2, "Bader_charge_e": -0.14}, "top_over_its_two_ends_eV": {"r²SCAN": [0.38, 0.14]}, "top_over_the_lowest_form_eV": {"r²SCAN": 0.38}}], "lowest_route_in_any_direction": {"hops_in_a_repeat": 2, "repeat_A": 2.69, "highest_hop": 1, "migration_barrier_eV": {"r²SCAN": 0.38, "PBEsol": 0.49, "RPBE": 0.37}}}], "at_the_boundary": [{"defect": "H on a site", "searched": {"PET-MAD": {"starts": 25, "forms": 11}, "r²SCAN": {"forms": 2}}, "forms": [{"form": "A", "H": {"height_A": 0.63, "neighbours_A": {"Rh": [1.79, 1.83, 1.84]}, "next_atom_beyond_those_A": 2.77, "Voronoi_volume_A3": 11.8, "from_the_nearest_Rh_site_A": 1.26, "Bader_charge_e": -0.13}, "over_the_lowest_form_eV": {"r²SCAN": 0.0}}, {"form": "B", "H": {"height_A": 0.23, "neighbours_A": {"Rh": [1.83, 1.85, 1.94, 2.18]}, "next_atom_beyond_those_A": 2.56, "Voronoi_volume_A3": 11.2, "from_the_nearest_Rh_site_A": 1.3, "Bader_charge_e": -0.12}, "over_the_lowest_form_eV": {"r²SCAN": 0.09}}], "lowest_form_over_the_lowest_state_of_H_here_eV": {"r²SCAN": 0.79, "PBEsol": 0.9, "RPBE": 0.73}}, {"defect": "H as an interstitial", "searched": {"PET-MAD": {"starts": 84, "forms": 26, "paths": 245}, "r²SCAN": {"forms": 5, "paths": 6, "further_tops_looked_at": 5}}, "forms": [{"form": "A", "H": {"height_A": 0.03, "neighbours_A": {"Rh": [1.79, 1.83, 1.99, 2.03]}, "next_atom_beyond_those_A": 2.54, "Voronoi_volume_A3": 9.4, "Bader_charge_e": -0.1}, "over_the_lowest_form_eV": {"r²SCAN": 0.0}}, {"form": "B", "H": {"height_A": 1.08, "neighbours_A": {"Rh": [1.8, 1.83, 1.85]}, "next_atom_beyond_those_A": 2.17, "Voronoi_volume_A3": 9.3, "Bader_charge_e": -0.11}, "over_the_lowest_form_eV": {"r²SCAN": 0.02}}, {"form": "C", "H": {"height_A": 0.79, "neighbours_A": {"Rh": [1.82, 1.83, 1.83]}, "next_atom_beyond_those_A": 2.2, "Voronoi_volume_A3": 9.2, "Bader_charge_e": -0.09}, "over_the_lowest_form_eV": {"r²SCAN": 0.02}}, {"form": "D", "H": {"height_A": 0.79, "neighbours_A": {"Rh": [1.82, 1.83, 1.83]}, "next_atom_beyond_those_A": 2.2, "Voronoi_volume_A3": 9.2, "Bader_charge_e": -0.09}, "over_the_lowest_form_eV": {"r²SCAN": 0.02}}, {"form": "E", "H": {"height_A": 0.3, "neighbours_A": {"Rh": [1.86, 1.88, 1.92, 1.93]}, "next_atom_beyond_those_A": 2.54, "Voronoi_volume_A3": 9.2, "Bader_charge_e": -0.09}, "over_the_lowest_form_eV": {"r²SCAN": 0.1}}], "lowest_form_over_the_lowest_state_of_H_here_eV": {"r²SCAN": 0.0, "PBEsol": 0.0, "RPBE": 0.0}, "main_hops": [{"hop": 1, "between_forms": ["A", "D"], "atoms_that_move_A": [["H", 1.51]], "H_at_the_top": {"height_A": 0.62, "neighbours_A": {"Rh": [1.82, 1.86, 1.89]}, "next_atom_beyond_those_A": 2.25, "Voronoi_volume_A3": 9.4, "Bader_charge_e": -0.09}, "top_over_its_two_ends_eV": {"r²SCAN": [0.08, 0.06]}, "top_over_the_lowest_form_eV": {"r²SCAN": 0.08}}, {"hop": 2, "between_forms": ["A", "C"], "atoms_that_move_A": [["H", 1.5]], "H_at_the_top": {"height_A": 0.62, "neighbours_A": {"Rh": [1.82, 1.87, 1.89]}, "next_atom_beyond_those_A": 2.25, "Voronoi_volume_A3": 9.4, "Bader_charge_e": -0.09}, "top_over_its_two_ends_eV": {"r²SCAN": [0.08, 0.06]}, "top_over_the_lowest_form_eV": {"r²SCAN": 0.08}}, {"hop": 3, "between_forms": ["A", "E"], "atoms_that_move_A": [["H", 1.68]], "H_at_the_top": {"height_A": 0.32, "neighbours_A": {"Rh": [1.78, 1.9, 2.12, 2.16, 2.19]}, "next_atom_beyond_those_A": 2.63, "Voronoi_volume_A3": 9.4, "Bader_charge_e": -0.08}, "top_over_its_two_ends_eV": {"r²SCAN": [0.14, 0.04]}, "top_over_the_lowest_form_eV": {"r²SCAN": 0.14}}, {"hop": 4, "between_forms": ["A", "C"], "atoms_that_move_A": [["H", 2.18]], "H_at_the_top": {"height_A": 0.66, "neighbours_A": {"Rh": [1.74, 1.77, 1.8]}, "next_atom_beyond_those_A": 2.31, "Voronoi_volume_A3": 9.1, "Bader_charge_e": -0.12}, "top_over_its_two_ends_eV": {"r²SCAN": [0.14, 0.11]}, "top_over_the_lowest_form_eV": {"r²SCAN": 0.14}}, {"hop": 5, "between_forms": ["A", "D"], "atoms_that_move_A": [["H", 2.17]], "H_at_the_top": {"height_A": 0.66, "neighbours_A": {"Rh": [1.74, 1.77, 1.8]}, "next_atom_beyond_those_A": 2.29, "Voronoi_volume_A3": 9.1, "Bader_charge_e": -0.11}, "top_over_its_two_ends_eV": {"r²SCAN": [0.14, 0.12]}, "top_over_the_lowest_form_eV": {"r²SCAN": 0.14}}, {"hop": 6, "between_forms": ["A", "E"], "atoms_that_move_A": [["H", 2.68]], "H_at_the_top": {"height_A": 0.39, "neighbours_A": {"Rh": [1.72, 1.74, 1.88, 2.01]}, "next_atom_beyond_those_A": 2.4, "Voronoi_volume_A3": 8.7, "Bader_charge_e": -0.12}, "top_over_its_two_ends_eV": {"r²SCAN": [0.25, 0.16]}, "top_over_the_lowest_form_eV": {"r²SCAN": 0.25}}], "lowest_route_along_[-111]": {"hops_in_a_repeat": 4, "repeat_A": {"[-111]": 6.58, "[1-45]": 0.0}, "highest_hop": 4, "migration_barrier_eV": {"r²SCAN": 0.14, "PBEsol": 0.18, "RPBE": 0.13}}, "lowest_route_along_[1-45]": {"hops_in_a_repeat": 4, "repeat_A": {"[-111]": 4.39, "[1-45]": 4.11}, "highest_hop": 6, "migration_barrier_eV": {"r²SCAN": 0.25, "PBEsol": 0.3, "RPBE": 0.23}}}], "result": {"in the perfect crystal": {"carried_in_r²SCAN_by": "H as an interstitial", "activation_energy_eV": {"r²SCAN": 0.38, "PBEsol": 0.49, "RPBE": 0.37}}, "along [-111]": {"carried_in_r²SCAN_by": "H as an interstitial", "activation_energy_eV": {"r²SCAN": 0.14, "PBEsol": 0.18, "RPBE": 0.13}}, "along [1-45]": {"carried_in_r²SCAN_by": "H as an interstitial", "activation_energy_eV": {"r²SCAN": 0.25, "PBEsol": 0.3, "RPBE": 0.23}}, "segregation_energy_eV_negative_if_bound": {"r²SCAN": -0.27, "PBEsol": -0.26, "RPBE": -0.21}, "easiest_top_over_the_lowest_state_in_the_perfect_crystal_eV": {"r²SCAN": -0.13, "PBEsol": -0.07, "RPBE": -0.09}, "easiest_direction_less_the_perfect_crystal_eV": {"r²SCAN": -0.24, "PBEsol": -0.31, "RPBE": -0.25}, "agreement": "The methods agree on the sign. In r²SCAN, PBEsol and RPBE the activation energy is lower along the boundary. They span 0.07 eV, or 23% of the largest.", "with_the_segregation_energy_counted": {"about": "That difference plus the segregation energy is the change in the activation energy of the flux of H, while it's dilute and in equilibrium with the perfect crystal. A strongly bound one soon fills its sites, and then gains less.", "easiest_direction_less_the_perfect_crystal_eV": {"r²SCAN": -0.5, "PBEsol": -0.56, "RPBE": -0.46}, "agreement": "The methods agree on the sign. In r²SCAN, PBEsol and RPBE that flux has a lower activation energy along the boundary. They span 0.10 eV, or 18% of the largest."}, "log10_rates": {"about": "The common logarithm of (kT/h) exp(−E/kT), per second, with that activation energy as E. The prefactor is assumed, and entropies and correlation are left out, so it may be off by a few powers of ten.", "at_100_C": {"easiest direction": {"r²SCAN": 11.0, "PBEsol": 10.5, "RPBE": 11.1, "spread": 0.6}, "perfect crystal": {"r²SCAN": 7.8, "PBEsol": 6.3, "RPBE": 7.9, "spread": 1.6}}, "at_400_C": {"easiest direction": {"r²SCAN": 12.1, "PBEsol": 11.8, "RPBE": 12.2, "spread": 0.4}, "perfect crystal": {"r²SCAN": 10.3, "PBEsol": 9.5, "RPBE": 10.4, "spread": 0.9}}}}, "structures": {"of": "H as an interstitial, at the boundary, relaxed in r²SCAN", "cell_A": [[8.7772, -4.1051, 0.0], [2.1943, 8.2103, 0.0], [0.0, 0.0, 24.8754]], "boundary_at_z_A": 12.44, "symbols": "Rh Rh Rh Rh Rh Rh Rh Rh Rh Rh Rh Rh Rh Rh Rh Rh Rh Rh Rh Rh Rh Rh Rh Rh Rh Rh Rh Rh Rh Rh Rh Rh Rh Rh Rh Rh Rh Rh Rh Rh Rh Rh Rh Rh Rh Rh Rh Rh Rh Rh Rh Rh Rh Rh Rh Rh Rh Rh Rh Rh Rh Rh Rh Rh Rh Rh Rh Rh Rh Rh Rh Rh Rh Rh Rh Rh Rh Rh Rh Rh Rh Rh Rh Rh Rh Rh Rh Rh Rh Rh Rh Rh Rh Rh Rh Rh Rh Rh Rh Rh Rh Rh Rh Rh Rh Rh Rh Rh Rh Rh Rh Rh Rh Rh Rh Rh Rh Rh Rh Rh Rh Rh Rh Rh Rh Rh Rh Rh Rh Rh Rh Rh Rh Rh Rh Rh Rh Rh Rh Rh Rh Rh Rh Rh H", "lowest_form_A": [[2.66, 3.67, 0.52], [0.66, 5.29, 0.85], [0.54, 2.43, 1.38], [-1.68, 3.95, 1.9], [1.61, 3.95, 22.97], [1.64, 6.53, 23.5], [-0.44, 1.18, 24.03], [-0.63, 3.67, 24.35], [9.25, 3.67, 0.52], [7.24, 5.29, 0.85], [7.12, 2.43, 1.38], [4.9, 3.95, 1.9], [8.19, 3.95, 22.97], [8.22, 6.53, 23.5], [6.14, 1.18, 24.03], [5.96, 3.67, 24.35], [7.05, 7.78, 0.52], [5.04, 9.39, 0.85], [4.93, 6.53, 1.38], [2.71, 8.06, 1.9], [6.0, 8.06, 22.97], [6.02, 10.64, 23.5], [3.95, 5.29, 24.03], [3.76, 7.78, 24.35], [2.75, 5.44, 2.42], [2.73, 2.78, 2.94], [0.54, 4.25, 3.4], [0.55, 1.62, 3.93], [-1.65, 3.08, 4.44], [2.74, 4.54, 4.96], [0.55, 6.0, 5.46], [0.54, 3.37, 5.94], [0.55, 0.74, 6.48], [2.74, 6.32, 6.96], [2.74, 3.67, 7.47], [0.54, 5.13, 7.99], [0.54, 2.5, 8.49], [-1.64, 3.97, 9.02], [2.75, 5.44, 9.48], [2.74, 2.78, 10.01], [0.58, 4.28, 10.52], [0.57, 1.65, 11.04], [2.64, 7.04, 11.58], [2.82, 4.55, 11.9], [-0.47, 4.56, 12.97], [1.58, 2.94, 13.33], [1.67, 5.78, 13.82], [3.88, 4.26, 14.34], [-0.55, 2.77, 14.89], [-0.53, 5.43, 15.39], [1.66, 3.96, 15.86], [1.65, 6.59, 16.38], [3.84, 5.12, 16.88], [-0.55, 3.67, 17.41], [1.65, 2.21, 17.91], [1.66, 4.84, 18.39], [1.64, 7.47, 18.93], [-0.54, 1.89, 19.41], [-0.54, 4.54, 19.91], [1.65, 3.08, 20.44], [1.65, 5.72, 20.94], [3.83, 4.24, 21.47], [-0.56, 2.77, 21.93], [-0.54, 5.44, 22.45], [9.33, 5.44, 2.42], [9.32, 2.78, 2.94], [7.12, 4.25, 3.41], [7.13, 1.62, 3.93], [4.94, 3.08, 4.44], [9.33, 4.54, 4.96], [7.13, 6.0, 5.46], [7.12, 3.37, 5.95], [7.13, 0.74, 6.48], [9.32, 6.32, 6.97], [9.32, 3.67, 7.47], [7.12, 5.13, 7.99], [7.12, 2.49, 8.5], [4.94, 3.97, 9.03], [9.32, 5.43, 9.48], [9.32, 2.78, 10.01], [7.16, 4.26, 10.53], [7.13, 1.68, 11.06], [9.2, 7.04, 11.58], [9.39, 4.53, 11.91], [6.12, 4.53, 12.96], [8.13, 2.92, 13.3], [8.25, 5.77, 13.83], [10.46, 4.25, 14.34], [6.04, 2.77, 14.87], [6.05, 5.43, 15.39], [8.25, 3.96, 15.85], [8.24, 6.6, 16.38], [10.43, 5.12, 16.88], [6.04, 3.67, 17.41], [8.23, 2.21, 17.91], [8.24, 4.84, 18.39], [8.23, 7.47, 18.93], [6.04, 1.89, 19.41], [6.04, 4.54, 19.91], [8.23, 3.08, 20.44], [8.23, 5.72, 20.94], [10.41, 4.24, 21.47], [6.03, 2.77, 21.93], [6.04, 5.44, 22.45], [7.14, 9.54, 2.42], [7.12, 6.88, 2.94], [4.92, 8.35, 3.41], [4.94, 5.72, 3.93], [2.74, 7.19, 4.44], [7.13, 8.65, 4.96], [4.94, 10.11, 5.46], [4.93, 7.47, 5.95], [4.94, 4.85, 6.48], [7.12, 10.42, 6.97], [7.12, 7.78, 7.47], [4.93, 9.24, 7.99], [4.93, 6.6, 8.5], [2.74, 8.07, 9.02], [7.13, 9.54, 9.49], [7.12, 6.88, 10.01], [4.96, 8.37, 10.53], [4.95, 5.79, 11.06], [7.02, 11.13, 11.59], [7.2, 8.64, 11.91], [3.94, 8.63, 12.97], [5.94, 7.02, 13.29], [6.06, 9.88, 13.82], [8.26, 8.36, 14.34], [3.84, 6.87, 14.87], [3.86, 9.53, 15.4], [6.05, 8.06, 15.85], [6.04, 10.7, 16.38], [8.23, 9.23, 16.88], [3.84, 7.77, 17.41], [6.04, 6.31, 17.91], [6.04, 8.95, 18.39], [6.03, 11.57, 18.93], [3.85, 6.0, 19.41], [3.85, 8.64, 19.91], [6.04, 7.18, 20.44], [6.04, 9.82, 20.94], [8.22, 8.35, 21.47], [3.83, 6.88, 21.93], [3.84, 9.54, 22.45], [0.01, 2.66, 12.41]], "top_of_the_easiest_route_A": [[2.66, 3.67, 0.52], [0.66, 5.29, 0.85], [0.54, 2.43, 1.38], [-1.68, 3.95, 1.9], [1.61, 3.95, 22.97], [1.64, 6.53, 23.5], [-0.44, 1.18, 24.03], [-0.63, 3.67, 24.35], [9.25, 3.67, 0.52], [7.24, 5.29, 0.85], [7.12, 2.43, 1.38], [4.9, 3.95, 1.9], [8.19, 3.95, 22.97], [8.22, 6.53, 23.5], [6.14, 1.18, 24.03], [5.96, 3.67, 24.35], [7.05, 7.78, 0.52], [5.04, 9.39, 0.85], [4.93, 6.53, 1.38], [2.71, 8.06, 1.9], [6.0, 8.06, 22.97], [6.02, 10.64, 23.5], [3.95, 5.29, 24.03], [3.76, 7.78, 24.35], [2.75, 5.44, 2.42], [2.73, 2.77, 2.94], [0.54, 4.25, 3.4], [0.55, 1.62, 3.93], [-1.64, 3.08, 4.44], [2.74, 4.54, 4.96], [0.55, 6.0, 5.46], [0.54, 3.37, 5.94], [0.55, 0.74, 6.48], [2.74, 6.32, 6.96], [2.74, 3.67, 7.46], [0.55, 5.14, 7.98], [0.54, 2.49, 8.48], [-1.64, 3.97, 9.02], [2.75, 5.44, 9.48], [2.74, 2.78, 9.99], [0.56, 4.3, 10.5], [0.55, 1.6, 11.01], [2.64, 7.05, 11.58], [2.83, 4.56, 11.9], [-0.48, 4.53, 12.98], [1.61, 2.97, 13.41], [1.67, 5.78, 13.82], [3.88, 4.26, 14.34], [-0.55, 2.77, 14.88], [-0.53, 5.43, 15.39], [1.66, 3.96, 15.88], [1.65, 6.6, 16.38], [3.85, 5.13, 16.89], [-0.55, 3.67, 17.42], [1.65, 2.21, 17.92], [1.66, 4.85, 18.4], [1.64, 7.47, 18.93], [-0.54, 1.89, 19.42], [-0.54, 4.54, 19.92], [1.65, 3.08, 20.44], [1.65, 5.72, 20.95], [3.83, 4.24, 21.47], [-0.56, 2.77, 21.93], [-0.55, 5.44, 22.46], [9.33, 5.44, 2.42], [9.32, 2.78, 2.94], [7.12, 4.25, 3.4], [7.13, 1.62, 3.93], [4.94, 3.08, 4.44], [9.33, 4.54, 4.96], [7.13, 6.0, 5.46], [7.12, 3.37, 5.95], [7.13, 0.74, 6.48], [9.32, 6.32, 6.96], [9.32, 3.67, 7.46], [7.12, 5.13, 7.99], [7.13, 2.5, 8.5], [4.94, 3.97, 9.02], [9.32, 5.44, 9.48], [9.32, 2.78, 10.0], [7.15, 4.26, 10.53], [7.14, 1.68, 11.06], [9.21, 7.03, 11.59], [9.38, 4.54, 11.91], [6.12, 4.53, 12.96], [8.13, 2.91, 13.3], [8.25, 5.78, 13.82], [10.46, 4.26, 14.34], [6.04, 2.77, 14.87], [6.05, 5.43, 15.39], [8.25, 3.96, 15.85], [8.24, 6.6, 16.38], [10.43, 5.12, 16.89], [6.04, 3.67, 17.41], [8.23, 2.21, 17.91], [8.24, 4.84, 18.39], [8.23, 7.47, 18.93], [6.04, 1.89, 19.41], [6.04, 4.54, 19.92], [8.23, 3.08, 20.44], [8.23, 5.72, 20.94], [10.41, 4.24, 21.47], [6.03, 2.77, 21.93], [6.04, 5.44, 22.45], [7.14, 9.54, 2.42], [7.12, 6.88, 2.94], [4.92, 8.35, 3.4], [4.94, 5.72, 3.93], [2.74, 7.18, 4.43], [7.13, 8.65, 4.96], [4.94, 10.11, 5.46], [4.93, 7.47, 5.94], [4.94, 4.85, 6.48], [7.13, 10.42, 6.97], [7.12, 7.78, 7.47], [4.93, 9.24, 7.99], [4.94, 6.6, 8.5], [2.75, 8.07, 9.0], [7.14, 9.54, 9.49], [7.12, 6.88, 10.01], [4.97, 8.36, 10.54], [4.95, 5.78, 11.06], [7.02, 11.13, 11.59], [7.21, 8.64, 11.91], [3.94, 8.65, 12.98], [5.94, 7.02, 13.29], [6.06, 9.87, 13.83], [8.27, 8.36, 14.34], [3.84, 6.88, 14.87], [3.85, 9.52, 15.41], [6.05, 8.06, 15.86], [6.04, 10.7, 16.38], [8.23, 9.23, 16.88], [3.84, 7.76, 17.42], [6.04, 6.31, 17.91], [6.04, 8.95, 18.39], [6.03, 11.57, 18.93], [3.85, 6.0, 19.42], [3.85, 8.64, 19.92], [6.04, 7.18, 20.44], [6.04, 9.82, 20.94], [8.22, 8.35, 21.47], [3.83, 6.88, 21.93], [3.84, 9.54, 22.45], [1.03, 3.12, 11.78]]}, "run_times": ["search for forms and paths on the learned potential PET-MAD, 11 runs (108 to 145 atoms): 2 to 328 s each on 8 vCPUs (AMD EPYC, Intel Xeon).", "search for forms and paths on the learned potential PET-MAD (145 atoms): 1,153 s on 16 vCPUs (Intel Xeon).", "r²SCAN relaxations of forms, paths and saddles in the DFT code, 15 runs (144 to 145 atoms): 183 to 2,231 s each on 16 vCPUs (AMD EPYC, Intel Xeon).", "r²SCAN single point, with a search for lower electronic states, in the DFT code, 14 runs (108 to 145 atoms): 38 to 73 s each on one H100.", "PBEsol stresses of the perfect crystal, for its lattice, in the DFT code (1 atoms): 6 s on 16 vCPUs (AMD EPYC).", "PBEsol single point, with a search for lower electronic states, in the DFT code, 9 runs (108 to 145 atoms): 21 to 37 s each on one H100.", "RPBE stresses of the perfect crystal, for its lattice, in the DFT code (1 atoms): 5 s on 16 vCPUs (AMD EPYC).", "RPBE single point, with a search for lower electronic states, in the DFT code, 9 runs (108 to 145 atoms): 22 to 47 s each on one H100.", "r²SCAN single point, with a search for lower electronic states, in the DFT code, 5 runs (108 to 144 atoms): 302 to 1,866 s each on 16 vCPUs (AMD EPYC 9R45, Intel Xeon).", "PBEsol single point, with a search for lower electronic states, in the DFT code (144 atoms): 627 s on 16 vCPUs (AMD EPYC).", "RPBE single point, with a search for lower electronic states, in the DFT code (144 atoms): 707 s on 16 vCPUs (AMD EPYC).", "r²SCAN relaxations of forms, paths and saddles in the DFT code, 4 runs (108 to 109 atoms): 392 to 655 s each on 8 vCPUs (Intel Xeon).", "PBEsol single point, with a search for lower electronic states, in the DFT code (108 atoms): 21 s on one H200.", "RPBE single point, with a search for lower electronic states, in the DFT code (108 atoms): 22 s on one H200."]}